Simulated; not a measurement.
{"reaction": "Ru(C2H5)Cp(CO)2 + C6H5OH → Ru(OC6H5)Cp(CO)2 + C2H6", "site": "C6H5OH stands for a phenolic hydroxyl. The surface is an oxidised carbon mask, or a resist.", "what": "Exchange. It breaks Ru–C and H–O, and makes Ru–O and H–C.", "abbreviations": {"Cp": "cyclopentadienyl, C5H5"}, "about": "In area-selective deposition, unwanted growth often starts at a few sites or flaws of the surface that should stay bare. This is one first reaction at such a site, of a precursor, a fragment of one, an inhibitor, a co-reactant or a by-product. The second reactant is a small molecule that stands for one site of a surface, and its other groups only cap the bonds that would go on into the solid. It's free in the gas, so it lacks the solid's stiffness, crowding and neighbouring sites, and a cap that bends round and binds can set a value or a trend. Each molecule is taken as a monomer, though some dimerise, as many of Al's do. The entropies and rates are those of two free molecules, so they don't give a chance of sticking to a surface. The reaction was listed by rule, so the same pair may react faster in another way, and its molecules may never have been made. A complex may be held by a cap, and needn't be the lowest. Formulas show which atoms were joined at the start, and no multiple bonds.", "method": {"program": "PySCF 2.15.1, in Gaussian basis sets with density fitting. Elements beyond Kr have scalar-relativistic core potentials, and lighter ones no relativity.", "search": "The learned potential OrbMol-v2 searched each molecule's shapes, conformers and spins. It sought the path from random guesses with the bonds half made, and by drawing the free molecules together, and followed each saddle down on both sides. Isomers of one complex are taken to interconvert freely.", "structures": "The lowest few forms of each molecule and the lowest path's saddles were relaxed in ωB97X-D3(BJ), in def2-TZVP with def2-SVP on C and H. So were that path's intermediates, and the reactants' complex and the deepest one where the potential binds them by over 34 kJ/mol, in one whole spin. That functional also gave the harmonic vibrations (by finite differences), the dipoles, the Mayer bond orders and the Hirshfeld charges, whose free atoms are spherical, spin-restricted Hartree–Fock ones.", "energies": "Single points on those structures in def2-TZVPD, with no counterpoise correction. ωB97M-V is the main method, and each molecule has the spin that is lowest in it. Open shells are unrestricted, and so is a singlet saddle, pair's complex or molecule with a partly filled d shell, where ωB97X-D3(BJ) finds that lower. Those states were tested for stability only in that functional, from which the others start. The d⁰ molecules of Cr, Ru and Os were tested too, unless a doubt says otherwise, but are taken as open shells only where all four functionals prefer that by 8 kJ/mol or more, since exact exchange favours it. Other singlet molecules are restricted and untested. r²SCAN has no exact exchange, and usually puts barriers too low. Spin–orbit coupling is left out, but for the levels of free O, OH and halogen atoms, which are from separate first-order PBE0 runs in our DFT code.", "thermal_terms": "Ideal gases at 1 bar, of rigid rotors with unscaled harmonic vibrations, each in one conformer. The entropy of modes under about 100 cm⁻¹ is damped by Grimme's formula. All the methods share these terms.", "rates": "Transition-state theory from the free reactants over each saddle, with Eckart's tunnelling. That is in series with their meeting, as hard spheres 5 Å across, and with the products' parting, by detailed balance with such a meeting (or for a single product, with its falling apart at kT/h). They're forward rates, in the limit of high pressure, with any complex in a steady state. An error of 10 kJ/mol changes one eightfold at 300 °C. The shared entropies' error can be tenfold too, and isn't in the spread.", "starts": "The second search also started from saddles that further searches had found on the potential, mostly by starting from the same molecule's at other sites."}, "known_errors": ["Against measurements on small molecules, ωB97M-V missed three of our five marks. Its reaction enthalpies are off by 7 kJ/mol on average (8%) in 27 cases with no transition metal, which passed, and by 20 (24%) in 14 with one, which missed. Its 16 rates of abstraction are off threefold on average, which passed. Its 12 other rates are off twentyfold, and their changes between like cases by 106%, which missed. The worst are its only two of transition metals: Ti(NMe2)4 with NH3 is ten million times too slow, for no known reason, and Fe(CO)4 with H2, which changes spin, 20,000 times too fast. Its 20 activation energies are off by 7 kJ/mol (42%), which missed. In that order CCSD(T), which lacks that Ti case, is off by 6%, 16%, elevenfold, eightfold and 21%. Four more cases have no calculated rate. Nearly all the rates are of silanes and germanes, and none is of Mo, W, Ru, Rh or Ir, nor of an exchange between centres, a silylation, an addition to an oxo or a transfer of O.", "In 47 random cases with a rate, most of them small, a separate search from other random starts gave one over ten times higher in 1 (2%), by 300,000 times, and over ten times lower in 2.", "DFT refines only the potential's lowest saddle for a stage, unless that fails. ", "No site's model was checked against a measurement on a surface. So a small difference between two sites may be chance."], "molecules": {"Ru(C2H5)Cp(CO)2": {"spin": "singlet", "reacting_bonds": ["Ru–C 2.13 Å, order 0.91"], "charges_e": ["Ru +0.33"], "dipole_D": 2.94, "symmetry_number": 1}, "C6H5OH": {"spin": "singlet", "reacting_bonds": ["H–O 0.96 Å, order 0.96"], "dipole_D": 1.35, "symmetry_number": 1}, "Ru(OC6H5)Cp(CO)2": {"spin": "singlet", "reacting_bonds": ["Ru–O 2.04 Å, order 0.64"], "charges_e": ["Ru +0.39"], "dipole_D": 5.69, "symmetry_number": 1}, "C2H6": {"spin": "singlet", "reacting_bonds": ["H–C 1.10 Å, order 0.98"], "dipole_D": 0.0, "symmetry_number": 6}}, "reaction_enthalpy_at_298_K_kJ_mol": {"ωB97M-V": -13.9, "PW6B95-D3(BJ)": -15.8, "PBE0-D3(BJ)": -5.7, "r²SCAN-D4": -14.3, "range": "10.1 kJ/mol, 81% of their mean size", "signs": "agree"}, "of_which_zero_point_kJ_mol": -3.9, "reaction_entropy_at_298_K_J_mol_K": -22.8, "ωB97M-V_reaction_free_energy_at_1_bar_kJ_mol": {"100 °C": -4.7, "200 °C": -1.4, "300 °C": 2.2, "400 °C": 5.9}, "paths": [{"whole_spin": "singlet", "tries": 244, "path": "The lowest that one search found. A lower one may exist.", "another_search": "Those tries were in two searches, and the other's path is 2.4 powers of ten slower at 300 °C in ωB97M-V.", "stages": [{"saddle_between": "the reactants' complex and an intermediate in which the incoming O or N is bound to a CO's carbon, by descents on the potential, whose saddle is like this one", "imaginary_mode_cm-1": "949i", "enthalpy_over_the_free_reactants_at_298_K_kJ_mol": {"ωB97M-V": 133.6, "PW6B95-D3(BJ)": 137.0, "PBE0-D3(BJ)": 132.5, "r²SCAN-D4": 129.0, "range": "8.0 kJ/mol, 6% of their mean size", "signs": "agree"}, "of_which_zero_point_kJ_mol": -11.4, "entropy_at_298_K_J_mol_K": -185.9, "parting": ["Ru–C 2.37 Å, order 0.52", "H–O 1.50 Å, order 0.26"], "forming": ["Ru–O 3.04 Å, order 0.06", "H–C 1.28 Å, order 0.48"], "other_bonds_between_the_two": ["Ru–H 1.97 Å, order 0.16"], "charge_on_the_first_reactants_atoms_e": 0.43, "structure_Å": "Ru 0.00 0.00 0.00; C -0.45 -2.33 -0.13; H -1.40 -2.75 0.25; H 0.22 -2.35 0.74; C 0.11 -3.16 -1.28; H 0.19 -4.22 -1.00; H -0.56 -3.09 -2.15; H 1.11 -2.81 -1.59; C -1.70 0.54 1.37; H -2.68 0.07 1.32; C -0.57 0.10 2.15; H -0.55 -0.76 2.82; C 0.50 1.00 1.92; H 1.50 0.94 2.36; C 0.07 1.97 0.95; H 0.65 2.82 0.59; C -1.31 1.70 0.66; H -1.94 2.24 -0.03; C 1.80 -0.44 -0.34; O 2.91 -0.66 -0.49; C -0.26 0.42 -1.86; O -0.32 0.82 -2.92; O -2.20 -1.15 -1.75; H -1.14 -1.44 -0.73; C -3.29 -0.73 -1.16; C -4.00 -1.54 -0.23; H -3.67 -2.57 -0.09; C -5.08 -1.04 0.49; H -5.60 -1.69 1.20; C -5.53 0.28 0.30; H -6.38 0.67 0.87; C -4.87 1.07 -0.65; H -5.23 2.10 -0.83; C -3.79 0.59 -1.37; H -3.29 1.21 -2.11"}, {"saddle_between": "an intermediate in which the incoming O or N is bound to a CO's carbon and the products' complex, by descents on the potential, whose saddle is like this one", "imaginary_mode_cm-1": "60i", "enthalpy_over_the_free_reactants_at_298_K_kJ_mol": {"ωB97M-V": 84.8, "PW6B95-D3(BJ)": 82.0, "PBE0-D3(BJ)": 86.0, "r²SCAN-D4": 91.0, "range": "9.0 kJ/mol, 10% of their mean size", "signs": "agree"}, "of_which_zero_point_kJ_mol": -0.2, "entropy_at_298_K_J_mol_K": -169.6, "parting": ["Ru–C 3.51 Å, order 0.04", "H–O 2.73 Å, order 0.00"], "forming": ["Ru–O 2.54 Å, order 0.04", "H–C 1.10 Å, order 0.97"], "other_bonds_between_the_two": ["C–O 1.43 Å, order 0.69"], "charge_on_the_first_reactants_atoms_e": 0.02, "structure_Å": "Ru 0.00 0.00 0.00; C -1.12 1.43 -3.01; H -1.99 1.95 -3.44; H -1.37 1.19 -1.96; C 0.15 2.28 -3.10; H 1.00 1.78 -2.62; H 0.42 2.48 -4.14; H 0.01 3.26 -2.60; C -0.13 0.48 2.07; H -0.47 -0.23 2.82; C -0.93 1.50 1.43; H -2.00 1.66 1.58; C -0.09 2.20 0.55; H -0.41 2.98 -0.14; C 1.25 1.69 0.66; H 2.13 2.07 0.14; C 1.23 0.64 1.63; H 2.08 0.04 1.95; C -1.18 -1.47 0.10; O -1.90 -2.34 0.25; C 1.37 -1.15 -0.85; O 2.40 -1.73 -0.63; O 0.86 -0.99 -2.17; H -0.99 0.48 -3.54; C 1.68 -0.96 -3.29; C 2.95 -0.37 -3.26; H 3.35 0.03 -2.33; C 3.70 -0.31 -4.44; H 4.69 0.14 -4.42; C 3.18 -0.83 -5.63; H 3.77 -0.78 -6.55; C 1.91 -1.41 -5.64; H 1.50 -1.82 -6.57; C 1.16 -1.48 -4.47; H 0.17 -1.93 -4.46"}], "lowest_complexes_found": [{"what": "the reactants' complex", "enthalpy_over_the_free_reactants_at_298_K_kJ_mol": {"ωB97M-V": -25.7, "PW6B95-D3(BJ)": -25.4, "PBE0-D3(BJ)": -24.0, "r²SCAN-D4": -22.4, "range": "3.3 kJ/mol, 14% of their mean size", "signs": "agree"}, "entropy_at_298_K_J_mol_K": -173.1, "parting": ["Ru–C 2.13 Å, order 0.89", "H–O 0.97 Å, order 0.95"], "forming": ["Ru–O 4.70 Å, order 0.00", "H–C 3.14 Å, order 0.00"], "charge_on_the_first_reactants_atoms_e": -0.04}, {"what": "an intermediate in which the incoming O or N is bound to a CO's carbon", "enthalpy_over_the_free_reactants_at_298_K_kJ_mol": {"ωB97M-V": 61.1, "PW6B95-D3(BJ)": 65.8, "PBE0-D3(BJ)": 65.6, "r²SCAN-D4": 73.9, "range": "12.8 kJ/mol, 19% of their mean size", "signs": "agree"}, "entropy_at_298_K_J_mol_K": -177.8, "parting": ["Ru–C 2.60 Å, order 0.23", "H–O 2.36 Å, order 0.00"], "forming": ["Ru–O 2.89 Å, order 0.00", "H–C 1.13 Å, order 0.80"], "other_bonds_between_the_two": ["Ru–H 1.89 Å, order 0.17", "C–O 1.41 Å, order 0.82"], "charge_on_the_first_reactants_atoms_e": 0.06}, {"what": "an intermediate that of the reacting bonds has only the old Ru–C and the new H–C, off the path that was found", "enthalpy_over_the_free_reactants_at_298_K_kJ_mol": {"ωB97M-V": 144.3, "PW6B95-D3(BJ)": 145.5, "PBE0-D3(BJ)": 153.8, "r²SCAN-D4": 152.4, "range": "9.5 kJ/mol, 6% of their mean size", "signs": "agree"}, "entropy_at_298_K_J_mol_K": -177.9, "parting": ["Ru–C 2.57 Å, order 0.35", "H–O 2.27 Å, order 0.09"], "forming": ["Ru–O 3.68 Å, order 0.00", "H–C 1.16 Å, order 0.69"], "other_bonds_between_the_two": ["Ru–H 1.84 Å, order 0.23"], "charge_on_the_first_reactants_atoms_e": 0.65}]}], "rates": {"°C": [100, 200, 300, 400], "log10_rate_constant_cm3_per_molecule_and_s": {"ωB97M-V": [-34.7, -30.8, -28.2, -26.3], "PW6B95-D3(BJ)": [-35.2, -31.2, -28.5, -26.6], "PBE0-D3(BJ)": [-34.5, -30.7, -28.1, -26.3], "r²SCAN-D4": [-34.0, -30.3, -27.8, -26.0], "range": [1.2, 0.9, 0.7, 0.6]}, "ωB97M-V_log10_chance_per_collision": [-25.1, -21.3, -18.7, -16.9], "ωB97M-V_limited_at_300_°C_by": "a saddle", "ωB97M-V_tunnelling_factor_at_the_highest_saddle": [1.9, 1.5, 1.3, 1.2]}, "run_times": ["search over shapes, conformers and spins, with the learned potential OrbMol-v2, 3 runs (8 to 22 atoms): 12 to 219 s each on 4 vCPUs (AMD EPYC).", "ωB97X-D3(BJ) relaxations and vibrations, and single points in four functionals, in PySCF (22 atoms): 4,046 s on 8 vCPUs (AMD EPYC).", "ωB97X-D3(BJ) relaxations and vibrations, and single points in four functionals, in PySCF, 2 runs (8 to 13 atoms): 34 to 454 s each on 4 vCPUs (AMD EPYC, Intel Xeon).", "search over shapes, conformers and spins, with the learned potential OrbMol-v2 (27 atoms): 245 s on 16 vCPUs (AMD EPYC).", "ωB97X-D3(BJ) relaxations and vibrations, and single points in four functionals, in PySCF (27 atoms): 9,469 s on 16 vCPUs (AMD EPYC).", "search for a reaction's path, with the learned potential OrbMol-v2, 2 runs (35 atoms): 2,373 to 3,847 s each on 16 vCPUs (AMD EPYC, Intel Xeon).", "ωB97X-D3(BJ) saddle search and vibrations, and single points in four functionals, in PySCF, 4 runs (35 atoms): 4,268 to 32,269 s each on 32 vCPUs (AMD EPYC).", "ωB97X-D3(BJ) relaxation of a complex, its vibrations, and single points in four functionals, in PySCF, 4 runs (35 atoms): 6,447 to 11,988 s each on 32 vCPUs (AMD EPYC, Intel Xeon)."]}